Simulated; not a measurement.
{"formula": "MgZnPo2", "space_group": "I-42d", "property": "band gap", "method": {"name": "HSE06, without phonons or spin–orbit coupling, but for the values that name the coupling", "program": "dft", "known_error": "We have no test against measurement on compounds of Po or At, and in our tests on 56 of Tl, Pb or Bi, HSE06 without spin–orbit coupling missed the measured gap by 0.5 eV on average, and was usually too wide."}, "notes": ["The change that spin–orbit coupling makes to the gap is from HSE06 made self-consistent with it.", "The gap with the coupling is the one to compare with measurement.", "In our tests on 16 gaps under 4 eV, HSE06 with the coupling was 0.2 eV narrower than measured on average, and it can be 1 eV narrower in an ionic crystal.", "The remaining notes are on the crystal's structure and ground state.", "Nearly all the compounds of Po from which the hull is built are copies of like elements' compounds, so a missing competing phase is likelier than usual.", "The ground state's two gaps alone don't show whether spin–orbit coupling has inverted the bands."], "caution": "Some of these results are doubtful; see the notes after them.", "values": {"band_gap_eV": 1.19, "gap_type": "direct", "valence_top_at": "Γ", "conduction_bottom_at": "Γ", "least_direct_gap_eV": 1.19, "band_gap_with_spin_orbit_eV": 0.35, "least_direct_gap_with_spin_orbit_eV": 0.35}, "structure": {"cell": {"a": 6.484, "c": 12.825}, "sites": [["Mg", "4a", 0, 0, 0], ["Zn", "4b", 0, 0, 0.5], ["Po", "8d", 0.2681, 0.25, 0.125]], "relaxed_in": "r²SCAN+rVV10", "starting_structure": "a guess, made by putting other elements into another crystal's structure, with its cell estimated from like compounds, by learned potentials and a fit to DFT's volumes"}, "ground_state": {"method": "r²SCAN+rVV10", "program": "dft", "energy_above_hull_meV_per_atom": 15, "band_gap_eV": 0.96, "band_gap_with_spin_orbit_eV": 0.22, "magnetic_order": "none"}, "notes_on_the_results": {"notes": ["In so narrow a gap the coupling may have inverted the bands, which this calculation doesn't check."]}, "run_times": {"this_property": ["HSE06 single point, 2 runs (8 atoms): 23 s (32 k-points) and 39 s (75 k-points) on 16 vCPUs (Intel Xeon).", "HSE06+SOC single point (8 atoms, 75 k-points): 14 min on 16 vCPUs (Intel Xeon).", "HSE06+SOC single point with band energies, 2 runs (8 atoms, 75 k-points, bands at 3 k-points): 5.2 to 8.1 min each on 32 vCPUs.", "Together these used 11 vCPU-hours."]}}